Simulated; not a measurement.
{"formula": "Ca9CdO10", "space_group": "C2/m", "property": "effective masses", "method": {"name": "r²SCAN without spin–orbit coupling or phonons, as the bare bands' conductivity masses, averaged over each edge's carriers at 300 K", "program": "The DFT code and BoltzTraP2 26.3.1", "known_error": "We have no test on bands as narrow as its holes', whose masses depend strongly on the functional, and whose real carriers often hop as small polarons, while in our tests the electrons' masses of 12 semiconductors were 8% off HSE06's."}, "notes": ["A carrier's mass is the harmonic mean over directions.", "The distance to the next band is the least at one k-point, among the states within 0.1 eV of the edge.", "The calculated cell is nearly 10 copies of a smaller one. That folds the bands, so the next band can be the same one, brought from another wavevector.", "The remaining notes are on the crystal's structure and ground state.", "The gap in r²SCAN is typically 20 to 30% too narrow, by our tests."], "values": {"electron_mass_mₑ": 0.52, "electron_masses_by_direction_mₑ": {"along [10−1]": 0.48, "along [101]": 0.52, "along b": 0.58}, "electron_density_of_states_mass_mₑ": 0.5, "effective_density_of_conduction_states_at_300_K_per_cm3": 9e+18, "distance_to_the_next_conduction_band_eV": 0.71, "hole_mass_mₑ": 3.6, "hole_masses_by_direction_mₑ": {"at 3° from [10−1]": 2.4, "at 3° from [101]": 3.5, "along b": 7.1}, "hole_density_of_states_mass_mₑ": 10, "effective_density_of_valence_states_at_300_K_per_cm3": 8.4e+20, "distance_to_the_next_valence_band_eV": 0.0}, "structure": {"cell": {"a": 5.859, "b": 16.909, "c": 5.859, "beta": 109.48}, "sites": [["Ca", "2a", 0, 0, 0], ["Ca", "4g", 0, 0.2006, 0], ["Ca", "4g", 0, 0.4008, 0], ["Ca", "4h", 0, 0.0994, 0.5], ["Ca", "4h", 0, 0.301, 0.5], ["Cd", "2d", 0, 0.5, 0.5], ["O", "4i", 0.2477, 0, 0.7522], ["O", "8j", 0.2481, 0.1006, 0.248], ["O", "8j", 0.2501, 0.1998, 0.75]], "relaxed_in": "r²SCAN", "starting_structure": "a guess, made by putting other elements into another crystal's structure, and relaxing or resizing it with learned potentials"}, "ground_state": {"method": "r²SCAN", "program": "dft", "energy_above_hull_meV_per_atom": 0, "magnetic_order": "none"}, "run_times": {"this_property": ["r²SCAN single point with band energies, 5 runs (20 atoms, 40 k-points): from 9 s (bands at 72 k-points) to 30 s (bands at 320 k-points) on 16 vCPUs (AMD EPYC), summing to 1.9 min.", "r²SCAN single point with band energies (20 atoms, 40 k-points, bands at 1 k-point): 14 s on 4 vCPUs (Intel Xeon).", "BoltzTraP2, band interpolation and Boltzmann transport (20 atoms, 10 bands, 589 irreducible k-points): 9 s on 4 vCPUs (AMD EPYC).", "Together these used 31 vCPU-minutes."]}}